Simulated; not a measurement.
{"series": "Adsorption of the compounds MCl4 on fluorinated rutile GeO₂(110), with 5.6 terminal F and 5.6 bridging F per nm²", "what_changes": "the central atom M", "about": "These values are gathered from the members' own records, and the series may have further members that aren't given here. A pair of members is compared in the methods that have both. The methods disagree on it if two put it in opposite orders, each by more than any stated margin, and it's otherwise too close to tell if one is within that margin. Signs are counted likewise. A percentage is null where the mean size is within the margin. Agreement between methods doesn't show that they're right.", "quantities": [{"quantity": "adsorption energy, in eV", "methods_and_checks": ["Plane-wave PAW DFT, with one adsorbate in a periodic slab's cell. A learned potential proposed the poses, r²SCAN+rVV10 relaxed the best, and the other functionals took its lowest structure, which they relaxed again on metals and left as it was elsewhere, so another form may be lower in them. Each value is for the lowest structure found in which the adsorbate stays whole, counted from the clean slab and the free adsorbate, and is negative for binding. A member that reacted in every start, or in effect in its lowest structure, is missing. Reactions weren't searched for and no barrier was calculated, so a member with no remark on a lower product may be only metastable too. Members can also differ in their cell, as each one's coverage shows, and unlike surfaces in their slab's thickness and in how fully they're ended."], "members": [{"member": "SiCl4", "note": "0.9 per nm²; no bond to the surface; its class is unchecked against measurements", "r²SCAN+rVV10": -0.38, "rev-vdW-DF2": -0.31, "RPBE-D3": -0.32, "HSE06-D3": -0.45, "ωB97M-V": -0.41}, {"member": "TiCl4", "note": "0.9 per nm²; no bond to the surface; its class is unchecked against measurements", "r²SCAN+rVV10": -0.4, "rev-vdW-DF2": -0.3, "RPBE-D3": -0.33, "HSE06-D3": -0.48, "ωB97M-V": -0.42}, {"member": "ZrCl4", "note": "0.9 per nm²; Zr bonded to the surface's F at 2.49 Å; its class is unchecked against measurements", "r²SCAN+rVV10": -0.6, "rev-vdW-DF2": -0.42, "RPBE-D3": -0.36, "HSE06-D3": -0.67, "ωB97M-V": -0.63}, {"member": "HfCl4", "note": "0.9 per nm²; Hf bonded to the surface's F at 2.48 Å; its class is unchecked against measurements", "r²SCAN+rVV10": -0.57, "rev-vdW-DF2": -0.38, "RPBE-D3": -0.32, "HSE06-D3": -0.63, "ωB97M-V": -0.61}], "agreement": {"margin": 0.05, "all methods": {"on_each_member's_sign": {"agree": 4, "disagree": 0}, "on_each_pair's_order": {"agree": 0, "disagree": 0, "too_close_to_tell": 6}}, "rev-vdW-DF2 against r²SCAN+rVV10": {"on_each_member's_sign": {"agree": 4, "disagree": 0}, "on_each_pair's_order": {"agree": 4, "disagree": 0, "too_close_to_tell": 2}, "mean_difference": 0.135, "mean_absolute_difference_as_percent_of_the_mean_size": 27.7, "mean_absolute_difference_in_changes_between_members_as_percent_of_their_mean_size": 53.0}, "RPBE-D3 against r²SCAN+rVV10": {"on_each_member's_sign": {"agree": 4, "disagree": 0}, "on_each_pair's_order": {"agree": 0, "disagree": 0, "too_close_to_tell": 6}, "mean_difference": 0.155, "mean_absolute_difference_as_percent_of_the_mean_size": 31.8, "mean_absolute_difference_in_changes_between_members_as_percent_of_their_mean_size": 89.2}, "HSE06-D3 against r²SCAN+rVV10": {"on_each_member's_sign": {"agree": 4, "disagree": 0}, "on_each_pair's_order": {"agree": 4, "disagree": 0, "too_close_to_tell": 2}, "mean_difference": -0.07, "mean_absolute_difference_as_percent_of_the_mean_size": 14.4, "mean_absolute_difference_in_changes_between_members_as_percent_of_their_mean_size": 7.2}, "ωB97M-V against r²SCAN+rVV10": {"on_each_member's_sign": {"agree": 4, "disagree": 0}, "on_each_pair's_order": {"agree": 4, "disagree": 0, "too_close_to_tell": 2}, "mean_difference": -0.03, "mean_absolute_difference_as_percent_of_the_mean_size": 6.2, "mean_absolute_difference_in_changes_between_members_as_percent_of_their_mean_size": 7.2}}}]}